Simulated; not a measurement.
{"subject": "Diffusion of O along the (10-12)[1-210] symmetric tilt boundary of Ru (hcp)", "series": ["Solutes and the host's own atoms diffusing along the (10-12)[1-210] symmetric tilt boundary of Ru (hcp), in which the moving element changes", "Diffusion of O along grain boundaries of Ru (hcp), in which the boundary changes", "Diffusion of O along the (10-12)[1-210] symmetric tilt boundary of metals, in which the host changes"], "method": "Plane-wave PAW r²SCAN, at a cutoff of 540 eV, with no spin–orbit coupling, zero-point energy, tunnelling or entropy. The periodic cell has 128 sites and one defect, 8.3 Å from its images. Its size is fixed, as are the atoms at its second boundary, 12.7 Å away. The perfect crystal's cell has 96 sites, and meshes that are about as dense. A learned potential proposed the defect's forms and the hops between them, some of several atoms at once, within about 4.5 Å of the boundary. An optimiser of ours then relaxed on r²SCAN's forces the forms that might be lowest, and the forms and saddles of the lowest routes, aiming at 0.03 eV/Å, on 6 k-points and with a Gaussian smearing of 0.25 eV. Those runs had no spin. Hops in which atoms pass from site to site in a ring round the cell were left out. Each relaxed hop was traced from end to end, in steps that move no atom by more than about 1 Å, so a short one may have no points but its ends and its top. No frequencies were calculated. Each energy is a single point on 36 k-points, with a search for lower electronic states, extrapolated from a smearing of 0.15 eV. There the program solves a few k-points and interpolates to the rest, and the search's trials take a coarser mesh. The other methods are such single points on r²SCAN's deciding structures, on 36 k-points, scaled to their own volume of Ru: PBEsol (510 eV, lengths × 0.9954) and RPBE (510 eV, lengths × 1.0116). Lengths, charges and moments are r²SCAN's. A route is a chain of hops that carries O on without end, at least partly along the named direction, and its migration barrier is its highest point over that defect's lowest form. Each activation energy counts from the lowest state in its own cell, so where the boundary binds the mover it can have a higher one than the crystal and still carry more. An activation energy adds the cost of forming that defect from the lowest state of O in the same cell, with the host's atoms taken from or given to the perfect crystal. O was made to travel only as an interstitial.", "known_errors": "In random cases without a gap, a second search, twice as hard and on another potential, changed the easiest direction's value by 0.03 eV on average (2% of the mean value), and by over 0.1 eV in 4 of 32, and the other direction's by 0.02 eV on average (1% of the mean value), and by over 0.1 eV in 3 of 32. In tests, mostly of metals' grain boundaries, a new search in a cell of about twice the area changed the easiest direction's value by 0.15 eV on average (8% of the mean value), and by over 0.1 eV in 7 of 12, and the other direction's by 0.13 eV on average (6% of the mean value), and by over 0.1 eV in 3 of 11. One ordered boundary or interface at 0 K isn't a real one, which is more disordered and has many routes.", "lab_check": "This sort missed its lab check, of activation energies in metals. Differences between guests in one metal were off by 0.41 eV, or 148% of their measured size. Differences between metals' self-diffusion were off by 0.50 eV, or 54% of their measured size. Most guests' measurements are of the triple product, which includes segregation, and were compared with the route's top over the guest in the perfect crystal. The median of three of our higher-energy boundaries stood for a polycrystal. Each was taken in its easiest direction, though a real polycrystal needs the harder ones too.", "clean_boundary": {"method": "r²SCAN", "crystal": "hcp", "disorientation_deg": 84.59, "energy_J_m2": 0.97, "excess_volume_A": 0.09, "work_of_separation_J_m2": 5.69, "roomiest_hole_radius_A": 1.89, "roomiest_hole_radius_in_the_bulk_A": 1.89, "repeat_in_coincidence_cells": 1, "found_by": "A search of 2,447 trials on interatomic potentials, ranked by the learned PET-MAD, varied the grains' slide, the boundary's number of atoms and its repeat, at the crystal's composition. r²SCAN relaxed the lowest candidates, and this is the lowest of those that ended soundly, or the simplest that ties with it."}, "in_the_perfect_crystal": [{"defect": "O on a site", "searched": {"PET-MAD": {"starts": 5, "forms": 1}, "r²SCAN": {"forms": 1}}, "forms": [{"form": "A", "O": {"neighbours_A": {"Ru": [1.97, 1.97, 1.97]}, "next_atom_beyond_those_A": 2.92, "Voronoi_volume_A3": 13.0, "from_the_nearest_Ru_site_A": 1.0, "Bader_charge_e": -0.89}, "over_the_lowest_form_eV": {"r²SCAN": 0.0}}], "lowest_form_over_the_lowest_state_of_O_here_eV": {"r²SCAN": 0.29, "PBEsol": 0.32, "RPBE": 0.17}}, {"defect": "O as an interstitial", "searched": {"PET-MAD": {"starts": 23, "forms": 2, "paths": 17}, "r²SCAN": {"forms": 2, "paths": 1, "further_tops_looked_at": 1}}, "forms": [{"form": "A", "O": {"neighbours_A": {"Ru": [1.87, 1.9, 1.91, 1.91]}, "next_atom_beyond_those_A": 2.8, "Voronoi_volume_A3": 9.8, "Bader_charge_e": -0.98}, "over_the_lowest_form_eV": {"r²SCAN": 0.0}}, {"form": "B", "O": {"neighbours_A": {"Ru": [1.97, 1.97, 1.97, 2.15, 2.15, 2.15]}, "next_atom_beyond_those_A": 3.27, "Voronoi_volume_A3": 8.8, "Bader_charge_e": -1.05}, "over_the_lowest_form_eV": {"r²SCAN": 0.46}}], "lowest_form_over_the_lowest_state_of_O_here_eV": {"r²SCAN": 0.0, "PBEsol": 0.0, "RPBE": 0.0}, "main_hops": [{"hop": 1, "between_forms": ["B", "B"], "atoms_that_move_A": [["O", 2.13]], "O_at_the_top": {"neighbours_A": {"Ru": [1.84, 1.84, 1.84]}, "next_atom_beyond_those_A": 2.68, "Voronoi_volume_A3": 9.6, "Bader_charge_e": -0.95}, "top_over_its_two_ends_eV": {"r²SCAN": [0.67, 0.67]}, "top_over_the_lowest_form_eV": {"r²SCAN": 1.13}}], "lowest_route_in_any_direction": {"hops_in_a_repeat": 2, "repeat_A": 4.26, "highest_hop": 1, "migration_barrier_eV": {"r²SCAN": 1.13, "PBEsol": 1.04, "RPBE": 0.99}}}], "at_the_boundary": [{"defect": "O on a site", "searched": {"PET-MAD": {"starts": 22, "forms": 8}, "r²SCAN": {"forms": 1}}, "forms": [{"form": "A", "O": {"height_A": 0.41, "neighbours_A": {"Ru": [1.96, 2.0, 2.0]}, "next_atom_beyond_those_A": 2.65, "Voronoi_volume_A3": 12.2, "from_the_nearest_Ru_site_A": 0.84, "Bader_charge_e": -0.92}, "over_the_lowest_form_eV": {"r²SCAN": 0.0}}], "lowest_form_over_the_lowest_state_of_O_here_eV": {"r²SCAN": 0.47, "PBEsol": 0.49, "RPBE": 0.38}}, {"defect": "O as an interstitial", "searched": {"PET-MAD": {"starts": 70, "forms": 26, "paths": 237}, "r²SCAN": {"forms": 8, "paths": 8, "further_tops_looked_at": 2}}, "forms": [{"form": "A", "O": {"height_A": 1.21, "neighbours_A": {"Ru": [1.94, 1.95, 1.95, 1.95]}, "next_atom_beyond_those_A": 2.97, "Voronoi_volume_A3": 10.5, "Bader_charge_e": -0.98}, "over_the_lowest_form_eV": {"r²SCAN": 0.0}}, {"form": "B", "O": {"height_A": 0.92, "neighbours_A": {"Ru": [1.96, 1.96, 2.03, 2.05]}, "next_atom_beyond_those_A": 2.56, "Voronoi_volume_A3": 10.2, "Bader_charge_e": -0.99}, "over_the_lowest_form_eV": {"r²SCAN": 0.01}}, {"form": "C", "O": {"height_A": 4.11, "neighbours_A": {"Ru": [1.98, 1.98, 2.07, 2.07]}, "next_atom_beyond_those_A": 2.47, "Voronoi_volume_A3": 10.1, "Bader_charge_e": -1.0}, "over_the_lowest_form_eV": {"r²SCAN": 0.52}}, {"form": "D", "O": {"height_A": 3.06, "neighbours_A": {"Ru": [1.93, 1.93, 1.96, 1.97]}, "next_atom_beyond_those_A": 3.09, "Voronoi_volume_A3": 10.7, "Bader_charge_e": -0.98}, "host_atoms_well_off_their_sites": 1, "over_the_lowest_form_eV": {"r²SCAN": 0.56}}, {"form": "E", "O": {"height_A": 3.97, "neighbours_A": {"Ru": [1.89, 1.92, 1.92, 1.92]}, "next_atom_beyond_those_A": 2.87, "Voronoi_volume_A3": 10.0, "Bader_charge_e": -0.98}, "over_the_lowest_form_eV": {"r²SCAN": 1.01}}, {"form": "F", "O": {"height_A": 4.38, "neighbours_A": {"Ru": [1.93, 1.97, 1.97, 2.13, 2.13, 2.35]}, "next_atom_beyond_those_A": 3.14, "Voronoi_volume_A3": 9.1, "Bader_charge_e": -1.03}, "over_the_lowest_form_eV": {"r²SCAN": 1.7}}, {"form": "G", "O": {"height_A": 3.43, "neighbours_A": {"Ru": [1.94, 1.96, 1.96, 2.14, 2.14, 2.24]}, "next_atom_beyond_those_A": 3.22, "Voronoi_volume_A3": 8.9, "Bader_charge_e": -1.04}, "over_the_lowest_form_eV": {"r²SCAN": 1.75}}], "lowest_form_over_the_lowest_state_of_O_here_eV": {"r²SCAN": 0.0, "PBEsol": 0.0, "RPBE": 0.0}, "main_hops": [{"hop": 1, "between_forms": ["B", "A"], "atoms_that_move_A": [["O", 1.62]], "O_at_the_top": {"height_A": 1.26, "neighbours_A": {"Ru": [1.92, 1.94, 1.97]}, "next_atom_beyond_those_A": 2.34, "Voronoi_volume_A3": 10.3, "Bader_charge_e": -0.99}, "top_over_its_two_ends_eV": {"r²SCAN": [0.85, 0.85]}, "top_over_the_lowest_form_eV": {"r²SCAN": 0.85}}, {"hop": 2, "between_forms": ["C", "D"], "atoms_that_move_A": [["O", 1.51]], "O_at_the_top": {"height_A": 3.56, "neighbours_A": {"Ru": [1.89, 1.89, 1.92, 2.31]}, "next_atom_beyond_those_A": 2.86, "Voronoi_volume_A3": 10.9, "Bader_charge_e": -0.98}, "top_over_its_two_ends_eV": {"r²SCAN": [1.3, 1.26]}, "top_over_the_lowest_form_eV": {"r²SCAN": 1.82}}, {"hop": 3, "between_forms": ["G", "D"], "atoms_that_move_A": [["O", 1.68]], "O_at_the_top": {"height_A": 2.77, "neighbours_A": {"Ru": [1.91, 1.94, 2.0, 2.11]}, "next_atom_beyond_those_A": 2.44, "Voronoi_volume_A3": 9.9, "Bader_charge_e": -1.01}, "top_over_its_two_ends_eV": {"r²SCAN": [0.39, 1.57]}, "top_over_the_lowest_form_eV": {"r²SCAN": 2.14}}, {"hop": 4, "between_forms": ["F", "G"], "atoms_that_move_A": [["O", 1.41]], "O_at_the_top": {"height_A": 3.94, "neighbours_A": {"Ru": [1.86, 1.86, 1.86]}, "next_atom_beyond_those_A": 2.59, "Voronoi_volume_A3": 9.5, "Bader_charge_e": -0.95}, "top_over_its_two_ends_eV": {"r²SCAN": [0.62, 0.57]}, "top_over_the_lowest_form_eV": {"r²SCAN": 2.32}}, {"hop": 5, "between_forms": ["E", "F"], "atoms_that_move_A": [["O", 1.6]], "O_at_the_top": {"height_A": 4.29, "neighbours_A": {"Ru": [1.86, 1.9, 1.9]}, "next_atom_beyond_those_A": 2.43, "Voronoi_volume_A3": 9.6, "Bader_charge_e": -0.99}, "top_over_its_two_ends_eV": {"r²SCAN": [1.38, 0.69]}, "top_over_the_lowest_form_eV": {"r²SCAN": 2.39}}], "lowest_route_along_[1-210]": {"hops_in_a_repeat": 2, "repeat_A": {"[1-210]": 2.7, "[10-1-1]": 0.0}, "highest_hop": 1, "migration_barrier_eV": {"r²SCAN": 0.85, "PBEsol": 0.83, "RPBE": 0.77}}, "lowest_route_along_[10-1-1]": {"hops_in_a_repeat": 6, "repeat_A": {"[1-210]": 2.7, "[10-1-1]": 6.33}, "highest_hop": 5, "migration_barrier_eV": {"r²SCAN": 2.39, "PBEsol": 2.4, "RPBE": 2.2}}}], "result": {"in the perfect crystal": {"carried_in_r²SCAN_by": "O as an interstitial", "activation_energy_eV": {"r²SCAN": 1.13, "PBEsol": 1.04, "RPBE": 0.99}}, "along [1-210]": {"carried_in_r²SCAN_by": "O as an interstitial", "activation_energy_eV": {"r²SCAN": 0.85, "PBEsol": 0.83, "RPBE": 0.77}}, "along [10-1-1]": {"carried_in_r²SCAN_by": "O as an interstitial", "activation_energy_eV": {"r²SCAN": 2.39, "PBEsol": 2.4, "RPBE": 2.2}}, "segregation_energy_eV_negative_if_bound": {"r²SCAN": -1.27, "PBEsol": -1.33, "RPBE": -1.19}, "easiest_top_over_the_lowest_state_in_the_perfect_crystal_eV": {"r²SCAN": -0.42, "PBEsol": -0.5, "RPBE": -0.42}, "easiest_direction_less_the_perfect_crystal_eV": {"r²SCAN": -0.28, "PBEsol": -0.21, "RPBE": -0.21}, "agreement": "The methods agree on the sign. In r²SCAN, PBEsol and RPBE the activation energy is lower along the boundary. They span 0.07 eV, or 25% of the largest.", "with_the_segregation_energy_counted": {"about": "That difference plus the segregation energy is the change in the activation energy of the flux of O, while it's dilute and in equilibrium with the perfect crystal. A strongly bound one soon fills its sites, and then gains less.", "easiest_direction_less_the_perfect_crystal_eV": {"r²SCAN": -1.55, "PBEsol": -1.53, "RPBE": -1.4}, "agreement": "The methods agree on the sign. In r²SCAN, PBEsol and RPBE that flux has a lower activation energy along the boundary. They span 0.15 eV, or 10% of the largest."}, "log10_rates": {"about": "The common logarithm of (kT/h) exp(−E/kT), per second, with that activation energy as E. The prefactor is assumed, and entropies and correlation are left out, so it may be off by a few powers of ten.", "at_100_C": {"easiest direction": {"r²SCAN": 1.4, "PBEsol": 1.7, "RPBE": 2.5, "spread": 1.1}, "perfect crystal": {"r²SCAN": -2.4, "PBEsol": -1.2, "RPBE": -0.5, "spread": 1.9}}, "at_400_C": {"easiest direction": {"r²SCAN": 6.8, "PBEsol": 6.9, "RPBE": 7.4, "spread": 0.6}, "perfect crystal": {"r²SCAN": 4.7, "PBEsol": 5.4, "RPBE": 5.7, "spread": 1.0}}}}, "structures": {"of": "O as an interstitial, at the boundary, relaxed in r²SCAN", "cell_A": [[5.4082, 6.3328, 0.0], [-5.4082, 6.3328, 0.0], [0.0, 0.0, 25.3881]], "boundary_at_z_A": 12.69, "symbols": "Ru Ru Ru Ru Ru Ru Ru Ru Ru Ru Ru Ru Ru Ru Ru Ru Ru Ru Ru Ru Ru Ru Ru Ru Ru Ru Ru Ru Ru Ru Ru Ru Ru Ru Ru Ru Ru Ru Ru Ru Ru Ru Ru Ru Ru Ru Ru Ru Ru Ru Ru Ru Ru Ru Ru Ru Ru Ru Ru Ru Ru Ru Ru Ru Ru Ru Ru Ru Ru Ru Ru Ru Ru Ru Ru Ru Ru Ru Ru Ru Ru Ru Ru Ru Ru Ru Ru Ru Ru Ru Ru Ru Ru Ru Ru Ru Ru Ru Ru Ru Ru Ru Ru Ru Ru Ru Ru Ru Ru Ru Ru Ru Ru Ru Ru Ru Ru Ru Ru Ru Ru Ru Ru Ru Ru Ru Ru Ru O", "lowest_form_A": [[-2.7, 10.18, 0.0], [-2.7, 7.59, 0.0], [-1.35, 12.03, 1.31], [-1.35, 9.3, 1.95], [-1.35, 9.3, 23.44], [-1.35, 12.03, 24.08], [0.0, 3.85, 0.0], [0.0, 1.26, 0.0], [1.35, 5.7, 1.31], [1.35, 2.97, 1.95], [1.35, 2.97, 23.44], [1.35, 5.7, 24.08], [0.0, 10.18, 0.0], [0.0, 7.59, 0.0], [1.35, 12.03, 1.31], [1.35, 9.3, 1.95], [1.35, 9.3, 23.44], [1.35, 12.03, 24.08], [2.7, 10.18, 0.0], [2.7, 7.59, 0.0], [4.06, 12.03, 1.31], [4.06, 9.3, 1.95], [4.06, 9.3, 23.44], [4.06, 12.03, 24.08], [-2.71, 7.31, 2.91], [-2.7, 11.06, 3.43], [-1.35, 9.07, 4.51], [-1.35, 6.48, 5.0], [-2.7, 10.8, 6.06], [-2.7, 8.21, 6.58], [-1.35, 12.53, 7.65], [-1.35, 9.95, 8.14], [-2.73, 7.95, 9.22], [-2.7, 11.69, 9.74], [-1.36, 9.72, 10.74], [-1.47, 7.12, 11.31], [-2.71, 8.83, 12.71], [-2.7, 11.4, 12.73], [-1.37, 7.0, 14.07], [-1.36, 9.67, 14.67], [-2.7, 11.67, 15.64], [-2.69, 7.9, 16.18], [-1.35, 9.91, 17.25], [-1.35, 12.5, 17.74], [-2.7, 8.18, 18.8], [-2.7, 10.78, 19.33], [-1.35, 6.47, 20.39], [-1.35, 9.06, 20.87], [-2.7, 11.05, 21.95], [-2.7, 7.3, 22.48], [0.0, 0.98, 2.91], [0.0, 4.73, 3.43], [1.35, 2.74, 4.52], [1.35, 0.15, 5.01], [0.0, 4.47, 6.05], [0.0, 1.87, 6.6], [1.36, 6.2, 7.62], [1.35, 3.61, 8.14], [0.0, 1.61, 9.23], [0.0, 5.31, 9.62], [1.36, 3.33, 10.72], [1.37, 0.62, 11.39], [0.0, 2.43, 12.7], [0.0, 4.9, 13.18], [1.37, 0.62, 14.02], [1.34, 3.32, 14.7], [0.0, 5.34, 15.7], [0.0, 1.57, 16.17], [1.35, 3.57, 17.26], [1.36, 6.17, 17.76], [0.0, 1.85, 18.79], [0.0, 4.46, 19.34], [1.35, 0.14, 20.38], [1.35, 2.72, 20.87], [0.0, 4.72, 21.96], [0.0, 0.97, 22.48], [0.0, 7.31, 2.9], [0.0, 11.06, 3.44], [1.35, 9.07, 4.51], [1.35, 6.48, 5.0], [0.0, 10.81, 6.05], [0.0, 8.2, 6.59], [1.35, 12.53, 7.65], [1.36, 9.95, 8.14], [0.0, 7.96, 9.19], [0.0, 11.7, 9.76], [1.36, 9.72, 10.74], [1.48, 7.12, 11.31], [0.0, 8.83, 12.7], [0.0, 11.42, 12.69], [1.37, 7.0, 14.07], [1.36, 9.67, 14.67], [0.0, 11.67, 15.63], [0.0, 7.92, 16.18], [1.35, 9.91, 17.25], [1.35, 12.5, 17.74], [0.0, 8.18, 18.79], [0.0, 10.79, 19.33], [1.35, 6.47, 20.39], [1.35, 9.06, 20.87], [0.0, 11.05, 21.95], [0.0, 7.3, 22.48], [2.71, 7.31, 2.91], [2.7, 11.06, 3.43], [4.06, 9.07, 4.52], [4.06, 6.48, 5.01], [2.7, 10.8, 6.06], [2.7, 8.21, 6.58], [4.05, 12.53, 7.62], [4.06, 9.94, 8.14], [2.73, 7.95, 9.22], [2.7, 11.69, 9.74], [4.05, 9.66, 10.72], [4.04, 6.95, 11.39], [2.71, 8.83, 12.71], [2.71, 11.4, 12.73], [4.04, 6.95, 14.02], [4.07, 9.66, 14.7], [2.71, 11.67, 15.64], [2.69, 7.9, 16.18], [4.06, 9.9, 17.26], [4.05, 12.51, 17.76], [2.71, 8.19, 18.8], [2.7, 10.78, 19.33], [4.06, 6.47, 20.38], [4.06, 9.06, 20.87], [2.7, 11.05, 21.95], [2.71, 7.3, 22.48], [0.0, 5.86, 11.49]], "top_of_the_easiest_route_A": [[-2.7, 10.18, 0.0], [-2.7, 7.59, 0.0], [-1.35, 12.03, 1.31], [-1.35, 9.3, 1.95], [-1.35, 9.3, 23.44], [-1.35, 12.03, 24.08], [0.0, 3.85, 0.0], [0.0, 1.26, 0.0], [1.35, 5.7, 1.31], [1.35, 2.97, 1.95], [1.35, 2.97, 23.44], [1.35, 5.7, 24.08], [0.0, 10.18, 0.0], [0.0, 7.59, 0.0], [1.35, 12.03, 1.31], [1.35, 9.3, 1.95], [1.35, 9.3, 23.44], [1.35, 12.03, 24.08], [2.7, 10.18, 0.0], [2.7, 7.59, 0.0], [4.06, 12.03, 1.31], [4.06, 9.3, 1.95], [4.06, 9.3, 23.44], [4.06, 12.03, 24.08], [-2.7, 7.3, 2.91], [-2.7, 11.06, 3.43], [-1.35, 9.06, 4.51], [-1.35, 6.47, 5.0], [-2.7, 10.79, 6.05], [-2.7, 8.19, 6.58], [-1.34, 12.51, 7.64], [-1.34, 9.92, 8.14], [-2.68, 7.9, 9.2], [-2.69, 11.68, 9.74], [-1.35, 9.68, 10.71], [-1.35, 7.01, 11.31], [-2.7, 8.81, 12.69], [-2.7, 11.4, 12.69], [-1.45, 7.08, 14.08], [-1.36, 9.72, 14.64], [-2.71, 11.69, 15.63], [-2.73, 7.95, 16.16], [-1.36, 9.94, 17.24], [-1.36, 12.52, 17.74], [-2.71, 8.2, 18.8], [-2.7, 10.8, 19.33], [-1.36, 6.48, 20.39], [-1.35, 9.07, 20.88], [-2.7, 11.06, 21.96], [-2.71, 7.31, 22.48], [0.0, 0.97, 2.91], [0.0, 4.72, 3.43], [1.35, 2.73, 4.52], [1.35, 0.14, 5.0], [0.0, 4.46, 6.05], [0.0, 1.86, 6.59], [1.37, 6.18, 7.62], [1.36, 3.58, 8.12], [0.01, 1.58, 9.21], [0.01, 5.34, 9.66], [1.35, 3.32, 10.68], [1.35, 0.64, 11.36], [0.0, 2.46, 12.7], [0.1, 4.98, 12.16], [1.35, 0.6, 13.99], [1.38, 3.32, 14.68], [0.0, 5.3, 15.82], [-0.01, 1.6, 16.15], [1.35, 3.6, 17.26], [1.37, 6.19, 17.78], [-0.0, 1.86, 18.79], [-0.0, 4.47, 19.35], [1.35, 0.15, 20.38], [1.35, 2.74, 20.87], [-0.0, 4.73, 21.96], [-0.0, 0.97, 22.48], [0.0, 7.31, 2.9], [0.0, 11.05, 3.44], [1.35, 9.06, 4.51], [1.36, 6.47, 5.0], [0.01, 10.79, 6.05], [0.01, 8.19, 6.59], [1.36, 12.51, 7.64], [1.36, 9.92, 8.14], [0.01, 7.93, 9.2], [0.0, 11.68, 9.76], [1.37, 9.68, 10.72], [1.38, 7.02, 11.3], [-0.0, 8.82, 12.69], [0.01, 11.42, 12.68], [1.37, 7.01, 14.02], [1.34, 9.7, 14.65], [0.0, 11.69, 15.63], [0.0, 7.95, 16.18], [1.35, 9.93, 17.25], [1.34, 12.52, 17.75], [-0.0, 8.2, 18.8], [-0.01, 10.8, 19.33], [1.35, 6.48, 20.39], [1.35, 9.07, 20.87], [-0.0, 11.06, 21.95], [-0.0, 7.31, 22.49], [2.71, 7.3, 2.91], [2.71, 11.06, 3.43], [4.06, 9.06, 4.52], [4.06, 6.47, 5.01], [2.71, 10.79, 6.05], [2.71, 8.19, 6.59], [4.04, 12.52, 7.61], [4.06, 9.92, 8.13], [2.71, 7.92, 9.21], [2.71, 11.67, 9.75], [4.08, 9.67, 10.7], [4.06, 6.96, 11.37], [2.71, 8.82, 12.69], [2.68, 11.4, 12.56], [4.04, 6.94, 14.0], [4.04, 9.67, 14.71], [2.68, 11.7, 15.69], [2.7, 7.94, 16.14], [4.04, 9.92, 17.28], [4.05, 12.53, 17.78], [2.7, 8.2, 18.8], [2.7, 10.8, 19.34], [4.05, 6.48, 20.38], [4.06, 9.07, 20.87], [2.7, 11.06, 21.96], [2.7, 7.3, 22.48], [-0.49, 5.37, 13.95]]}, "run_times": ["search for forms and paths on the learned potential PET-MAD, 13 runs (96 to 129 atoms): 2 to 433 s each on 8 vCPUs (AMD EPYC, Intel Xeon).", "search for forms and paths on the learned potential PET-MAD (129 atoms): 2,321 s on 16 vCPUs (AMD EPYC).", "r²SCAN relaxations of forms, paths and saddles in the DFT code, 19 runs (128 to 129 atoms): 232 to 4,258 s each on 16 vCPUs (AMD EPYC, Intel Xeon).", "r²SCAN single point, with a search for lower electronic states, in the DFT code, 15 runs (97 to 129 atoms): 39 to 68 s each on one H100.", "PBEsol stresses of the perfect crystal, for its lattice, in the DFT code (2 atoms): 13 s on 16 vCPUs (AMD EPYC).", "PBEsol single point, with a search for lower electronic states, in the DFT code, 6 runs (128 to 129 atoms): 25 to 31 s each on one H100.", "RPBE stresses of the perfect crystal, for its lattice, in the DFT code (2 atoms): 13 s on 16 vCPUs (AMD EPYC).", "RPBE single point, with a search for lower electronic states, in the DFT code, 6 runs (128 to 129 atoms): 26 to 31 s each on one H100.", "r²SCAN relaxations of forms, paths and saddles in the DFT code, 4 runs (96 to 97 atoms): 68 to 627 s each on 8 vCPUs (AMD EPYC).", "r²SCAN single point, with a search for lower electronic states, in the DFT code, 2 runs (96 atoms): 357 s each on 16 vCPUs (AMD EPYC).", "PBEsol single point, with a search for lower electronic states, in the DFT code, 4 runs (96 to 97 atoms): 311 to 386 s each on 8 vCPUs (AMD EPYC).", "RPBE single point, with a search for lower electronic states, in the DFT code, 4 runs (96 to 97 atoms): 366 to 413 s each on 8 vCPUs (AMD EPYC).", "r²SCAN single point, with a search for lower electronic states, in the DFT code, 2 runs (97 atoms): 35 to 36 s each on one H200."]}